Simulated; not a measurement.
{"material": "amorphous Si₆₄Mg₂₄Al₁₂ oxide", "family": "silicate, aluminate and oxynitride glasses", "design": {"Al": 12, "Mg": 24, "Sr": 0, "La": 0, "Y": 0, "Sc": 0, "Ta": 0, "Ti": 0, "nitrogen": 0}, "nominal_atomic_percent": {"Si": 23.7, "Mg": 8.89, "Al": 4.44, "O": 62.96}, "method": "One small cell of this glass, which a learned potential quenched from the melt. r²SCAN in the DFT code relaxed the atoms without spin, in a cell whose volume the potential had set, and HSE06 was run on the result. A gap lies between a cell's highest filled and lowest empty levels at Γ, so tail and defect states count. The formation energy is from the elements' crystals and O₂ and N₂ molecules, with no correction. The quench is many orders of magnitude faster than any real melt's, and the glass has no hydrogen or pores, so a deposited film may be denser or lighter. This composition may crystallise or unmix when it is really melted.", "check_against_measurements": "None of these values has been checked against measurements.", "atoms_in_the_cell": {"Al": 4, "Mg": 7, "O": 51, "Si": 19}, "shows_crystalline_order": false, "formation_energy_ev_per_atom": -2.962, "r2scan_gap_ev": 4.874, "hse06_gap_ev": 5.974, "relaxation": {"converged": true, "steps": 6, "energy_change_ev": -0.072, "largest_force_left_ev_per_angstrom": 0.034}, "structure_from_the_learned_potential": {"cubic_cell_side_angstrom": 10.369, "positions_angstrom": {"Al": [[8.51, 4.319, 0.349], [8.558, 6.513, 5.576], [3.183, 1.902, 2.624], [2.226, 9.927, 5.717]], "Mg": [[7.218, 5.268, 2.696], [5.426, 3.101, 4.811], [6.251, 8.209, 1.526], [8.37, 3.63, 5.609], [2.044, 6.793, 2.979], [1.555, 2.746, 5.17], [1.087, 0.055, 2.766]], "O": [[4.648, 4.676, 10.125], [9.352, 5.285, 9.577], [1.382, 0.367, 8.976], [3.271, 3.848, 5.362], [2.021, 4.642, 0.01], [3.697, 9.721, 4.809], [9.001, 4.217, 2.059], [6.547, 4.155, 6.191], [2.637, 2.645, 8.739], [2.19, 8.578, 2.269], [8.505, 5.337, 4.21], [9.353, 7.88, 4.946], [10.327, 10.36, 0.904], [7.237, 2.091, 4.959], [5.483, 4.446, 3.367], [0.451, 2.476, 10.213], [6.356, 0.698, 9.396], [4.778, 9.442, 2.383], [4.637, 1.496, 3.602], [5.339, 8.836, 8.312], [6.964, 6.782, 6.162], [4.018, 0.605, 8.141], [2.8, 0.565, 1.527], [9.34, 9.942, 3.13], [8.086, 8.578, 1.202], [3.212, 7.146, 8.656], [4.595, 5.773, 6.683], [3.619, 6.267, 4.279], [0.818, 9.749, 4.703], [6.331, 0.448, 6.82], [0.695, 5.546, 3.197], [5.9, 6.838, 2.807], [5.42, 7.164, 10.256], [2.082, 8.748, 6.955], [3.526, 3.218, 1.634], [0.71, 4.162, 8.091], [2.119, 6.146, 6.365], [9.24, 5.4, 6.787], [1.778, 1.723, 3.581], [8.687, 10.337, 5.644], [3.566, 5.815, 1.867], [7.857, 0.814, 1.195], [6.492, 5.553, 8.471], [10.106, 3.434, 4.582], [0.581, 6.873, 8.236], [9.044, 0.792, 9.199], [3.73, 9.018, 0.041], [6.376, 10.008, 4.354], [2.045, 1.174, 6.523], [7.744, 2.932, 10.036], [7.054, 5.313, 0.709]], "Si": [[5.53, 0.075, 8.15], [9.607, 9.416, 4.679], [3.324, 9.426, 1.529], [4.363, 8.035, 9.314], [7.702, 1.351, 10.012], [4.703, 5.827, 3.111], [8.818, 9.922, 1.577], [1.996, 7.279, 7.546], [2.524, 1.168, 8.09], [6.192, 5.566, 6.866], [0.15, 0.89, 9.89], [4.86, 10.255, 3.86], [3.435, 4.539, 0.798], [5.94, 5.612, 9.959], [1.43, 3.511, 9.379], [10.092, 5.481, 8.179], [7.188, 0.573, 5.445], [9.841, 4.581, 3.444], [3.383, 5.408, 5.709]]}}, "structure_relaxed_by_dft": {"cubic_cell_side_angstrom": 10.369, "positions_angstrom": {"Al": [[8.508, 4.321, 0.364], [8.569, 6.528, 5.575], [3.194, 1.91, 2.612], [2.226, 9.925, 5.731]], "Mg": [[7.209, 5.245, 2.713], [5.411, 3.091, 4.83], [6.257, 8.194, 1.548], [8.331, 3.617, 5.616], [2.022, 6.739, 2.904], [1.561, 2.774, 5.156], [1.082, 0.102, 2.773]], "O": [[4.669, 4.663, 10.086], [9.364, 5.287, 9.604], [1.399, 0.39, 8.979], [3.281, 3.851, 5.375], [2.037, 4.651, 10.361], [3.684, 9.721, 4.811], [8.973, 4.19, 2.084], [6.53, 4.166, 6.193], [2.634, 2.67, 8.717], [2.167, 8.563, 2.284], [8.498, 5.333, 4.228], [9.404, 7.87, 4.926], [10.341, 10.362, 0.898], [7.211, 2.068, 4.978], [5.478, 4.439, 3.397], [0.466, 2.486, 10.21], [6.385, 0.679, 9.405], [4.764, 9.425, 2.381], [4.631, 1.484, 3.609], [5.319, 8.835, 8.325], [6.97, 6.809, 6.131], [4.038, 0.634, 8.154], [2.78, 0.553, 1.548], [9.369, 9.954, 3.119], [8.081, 8.592, 1.232], [3.209, 7.121, 8.659], [4.603, 5.824, 6.657], [3.589, 6.25, 4.251], [0.817, 9.784, 4.715], [6.33, 0.419, 6.818], [0.701, 5.478, 3.192], [5.898, 6.821, 2.814], [5.414, 7.161, 10.265], [2.081, 8.742, 6.972], [3.549, 3.205, 1.594], [0.701, 4.175, 8.088], [2.106, 6.138, 6.371], [9.218, 5.43, 6.82], [1.788, 1.764, 3.568], [8.67, 10.311, 5.631], [3.587, 5.802, 1.841], [7.892, 0.837, 1.193], [6.506, 5.595, 8.446], [10.081, 3.424, 4.619], [0.579, 6.881, 8.251], [9.058, 0.81, 9.203], [3.7, 9.0, 0.047], [6.366, 9.988, 4.346], [2.07, 1.176, 6.526], [7.74, 2.946, 10.009], [7.055, 5.332, 0.704]], "Si": [[5.545, 0.067, 8.163], [9.616, 9.414, 4.671], [3.303, 9.415, 1.542], [4.353, 8.02, 9.325], [7.721, 1.366, 10.017], [4.699, 5.81, 3.114], [8.828, 9.928, 1.575], [1.99, 7.269, 7.552], [2.538, 1.188, 8.091], [6.193, 5.597, 6.838], [0.162, 0.899, 9.888], [4.847, 10.247, 3.86], [3.456, 4.53, 0.772], [5.953, 5.618, 9.934], [1.431, 3.524, 9.372], [10.08, 5.494, 8.195], [7.176, 0.544, 5.436], [9.824, 4.56, 3.469], [3.384, 5.42, 5.702]]}}, "run_times": ["a learned potential's quench at 7 K/ps in LAMMPS, 4 melts to a run, 4 runs (400 to 402 atoms): 3,677 to 4,169 s each on 4 vCPUs (AMD EPYC).", "a learned potential's quench of 6 small cells in LAMMPS (81 atoms): 190 s on 4 vCPUs (AMD EPYC).", "r²SCAN relaxation, 6 runs (81 atoms): 25 to 100 s each on 16 vCPUs (Intel Xeon).", "r²SCAN single point, 6 runs (81 atoms): 9 to 18 s each on 16 vCPUs (Intel Xeon).", "HSE06 single point, 6 runs (81 atoms): 23 to 45 s each on 16 vCPUs (Intel Xeon)."]}